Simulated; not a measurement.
{"series": "On LiF(100), one Li atom takes one py after another", "what_changes": "their number", "about": "These values are gathered from the members' own records, and the series may have further members that aren't given here. A pair of members is compared in the methods that have both. The methods disagree on it if two put it in opposite orders, each by more than any stated margin, and it's otherwise too close to tell if one is within that margin. Signs are counted likewise. A percentage is null where the mean size is within the margin. Agreement between methods doesn't show that they're right.", "quantities": [{"quantity": "the energy of the whole removal from this site, in eV", "methods_and_checks": ["A model of a step in thermal atomic layer etching. Materials and reagents are varied systematically, so this pair needn't be a known or workable etch. Each value is the energy of its equation's right side less the left, so a large positive one is a very unfavourable step. What isn't in square brackets is a gas. Each gas is the one written molecule, though some would condense or form dimers, as those of Al and Ga do strongly. Plane-wave PAW DFT, with no zero-point terms. Learned potentials proposed the structures, r²SCAN+rVV10 converged them, and any other method is a single point on those. RPBE has no dispersion term, so can put a state that dispersion binds, as it does a large adsorbed molecule, far too high. This sort of step hasn't been checked against measurements on surfaces. With two or more ligands on the atom, one search alone can miss a far lower form. "], "members": [{"member": "1", "note": "[surface] + pyridine → [vacancy] + LiF(py).", "r²SCAN+rVV10": 3.21, "HSE06-D3(BJ)": 3.24, "rev-vdW-DF2": 2.86, "RPBE": 2.43, "ωB97M-V": 3.11}, {"member": "2", "note": "[surface] + 2 pyridine → [vacancy] + LiF(py)₂.", "r²SCAN+rVV10": 2.41, "HSE06-D3(BJ)": 2.43, "rev-vdW-DF2": 2.11, "RPBE": 1.81, "ωB97M-V": 2.33}], "agreement": {"margin": 0.03, "all methods but RPBE": {"on_each_member's_sign": {"agree": 2, "disagree": 0}, "on_each_pair's_order": {"agree": 1, "disagree": 0}}, "all methods": {"on_each_member's_sign": {"agree": 2, "disagree": 0}, "on_each_pair's_order": {"agree": 1, "disagree": 0}}, "HSE06-D3(BJ) against r²SCAN+rVV10": {"on_each_member's_sign": {"agree": 2, "disagree": 0}, "on_each_pair's_order": {"agree": 1, "disagree": 0}, "mean_difference": 0.025, "mean_absolute_difference_as_percent_of_the_mean_size": 0.9, "mean_absolute_difference_in_changes_between_members_as_percent_of_their_mean_size": 1.3}, "rev-vdW-DF2 against r²SCAN+rVV10": {"on_each_member's_sign": {"agree": 2, "disagree": 0}, "on_each_pair's_order": {"agree": 1, "disagree": 0}, "mean_difference": -0.325, "mean_absolute_difference_as_percent_of_the_mean_size": 11.6, "mean_absolute_difference_in_changes_between_members_as_percent_of_their_mean_size": 6.2}, "ωB97M-V against r²SCAN+rVV10": {"on_each_member's_sign": {"agree": 2, "disagree": 0}, "on_each_pair's_order": {"agree": 1, "disagree": 0}, "mean_difference": -0.09, "mean_absolute_difference_as_percent_of_the_mean_size": 3.2, "mean_absolute_difference_in_changes_between_members_as_percent_of_their_mean_size": 2.5}, "RPBE against r²SCAN+rVV10": {"on_each_member's_sign": {"agree": 2, "disagree": 0}, "on_each_pair's_order": {"agree": 1, "disagree": 0}, "mean_difference": -0.69, "mean_absolute_difference_as_percent_of_the_mean_size": 24.6, "mean_absolute_difference_in_changes_between_members_as_percent_of_their_mean_size": 22.5}}}, {"quantity": "the energy of the whole removal from the bulk crystal, in eV", "methods_and_checks": ["A model of a step in thermal atomic layer etching. Materials and reagents are varied systematically, so this pair needn't be a known or workable etch. Each value is the energy of its equation's right side less the left, so a large positive one is a very unfavourable step. What isn't in square brackets is a gas. Each gas is the one written molecule, though some would condense or form dimers, as those of Al and Ga do strongly. Plane-wave PAW DFT, with no zero-point terms. Learned potentials proposed the structures, r²SCAN+rVV10 converged them, and any other method is a single point on those. RPBE has no dispersion term, so can put a state that dispersion binds, as it does a large adsorbed molecule, far too high. This sort of step hasn't been checked against measurements on surfaces. With two or more ligands on the atom, one search alone can miss a far lower form. "], "members": [{"member": "1", "note": "[Li's share of the crystal] + pyridine → LiF(py).", "r²SCAN+rVV10": 2.05, "HSE06-D3(BJ)": 2.14, "rev-vdW-DF2": 1.8, "RPBE": 1.51, "ωB97M-V": 1.97}, {"member": "2", "note": "[Li's share of the crystal] + 2 pyridine → LiF(py)₂.", "r²SCAN+rVV10": 1.25, "HSE06-D3(BJ)": 1.33, "rev-vdW-DF2": 1.05, "RPBE": 0.9, "ωB97M-V": 1.19}], "agreement": {"margin": 0.03, "all methods but RPBE": {"on_each_member's_sign": {"agree": 2, "disagree": 0}, "on_each_pair's_order": {"agree": 1, "disagree": 0}}, "all methods": {"on_each_member's_sign": {"agree": 2, "disagree": 0}, "on_each_pair's_order": {"agree": 1, "disagree": 0}}, "HSE06-D3(BJ) against r²SCAN+rVV10": {"on_each_member's_sign": {"agree": 2, "disagree": 0}, "on_each_pair's_order": {"agree": 1, "disagree": 0}, "mean_difference": 0.085, "mean_absolute_difference_as_percent_of_the_mean_size": 5.2, "mean_absolute_difference_in_changes_between_members_as_percent_of_their_mean_size": 1.3}, "rev-vdW-DF2 against r²SCAN+rVV10": {"on_each_member's_sign": {"agree": 2, "disagree": 0}, "on_each_pair's_order": {"agree": 1, "disagree": 0}, "mean_difference": -0.225, "mean_absolute_difference_as_percent_of_the_mean_size": 13.6, "mean_absolute_difference_in_changes_between_members_as_percent_of_their_mean_size": 6.2}, "ωB97M-V against r²SCAN+rVV10": {"on_each_member's_sign": {"agree": 2, "disagree": 0}, "on_each_pair's_order": {"agree": 1, "disagree": 0}, "mean_difference": -0.07, "mean_absolute_difference_as_percent_of_the_mean_size": 4.2, "mean_absolute_difference_in_changes_between_members_as_percent_of_their_mean_size": 2.5}, "RPBE against r²SCAN+rVV10": {"on_each_member's_sign": {"agree": 2, "disagree": 0}, "on_each_pair's_order": {"agree": 1, "disagree": 0}, "mean_difference": -0.445, "mean_absolute_difference_as_percent_of_the_mean_size": 27.0, "mean_absolute_difference_in_changes_between_members_as_percent_of_their_mean_size": 23.7}}}]}